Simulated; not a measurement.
{"film": "amorphous In–Hf–Zn oxide (In:Hf:Zn = 3:1:2)", "defect": "an oxygen vacancy", "series": "Oxygen vacancies in amorphous In–Hf–Zn oxide (In:Hf:Zn = 3:1:2), from site to site", "method": "Plane-wave PAW DFT in our DFT code, at the one k-point (¼, ¼, ¼) and at the film's own fixed lattice. r²SCAN found the structures, with the middle of a smooth cutoff at 330 eV in the searches and then at 540 eV. HSE06, DD-PBE0 and HISS are single points at those structures, at 510 eV. DD-PBE0 has 1/ε∞ = 0.251 of exact exchange, by the film's calculated ε∞, and HISS is a double range-separated hybrid. An even number of electrons was relaxed without spin, and then tested for a lower magnetic state in r²SCAN, but in the hybrids only at saddles with a narrow gap. \"HSE06, relaxed\" is no single point, but has each structure converged again in HSE06. At each charge DFT relaxed starting structures about the site, and for a full shell that stayed there a learned potential proposed more. The lowest form at the site was taken, which needn't be the lowest in the cell. Where hops were searched, it then settled, step by step, into any lower minimum that it reaches with its electrons kept, either over less than 0.2 eV or, if that minimum is no hop away, by a way no higher than its lowest hop. Values are for the settled form unless they say otherwise. A vacancy lies at that O site of the perfect film which is left over when all O are matched to those by the least movement, so it can move while trapped electrons stay on some of the same metals. An ionised one often settles at another site, and its main level then includes that move. Annealing, which wasn't done, would let an ionised one find lower sites and the glass close up further about it, and so raise its levels. Where no other start held two electrons, some moved metals or an O by 1 to 3 Å to make room for them, and how fast such a form arises is unknown. A hop moves an O or H by over 1.5 Å to another site, or changes what an H is bonded to. It keeps any trapped electrons at every minimum and saddle on its way, and in r²SCAN has a barrier back of at least 0.15 eV. Its barrier is r²SCAN's highest saddle over the start, with no zero-point energy or correction for images. Where it has several, those within 0.1 eV of that one were tested too, and some lower ones, as where its prefactor is large. Its rate adds the waiting time over any of them that lengthens the wait by a quarter or more in some method. An untested one may still be the slowest. A rate is along that one way, and counts no time in any minimum but the start. A hop's end may fall further. A single hop may be undone, so these aren't the activation energies of diffusion. Climbing-image nudged elastic bands (NEBs) ran towards the likeliest neighbouring minima. A saddle was sought at each hump, and any that converged was relaxed down both sides, until saddles, or NEBs with no hump, joined the two ends, or a few rounds had run. The lowest hops found are given, with each sort of end in turn. Rates are from harmonic transition-state theory with quantum modes and no thermal expansion, times Skodje and Truhlar's tunnelling factor for a parabolic barrier. A prefactor is one saddle's rate divided by exp(−barrier/kT), so it includes the zero-point energy, which the barrier leaves out. Every method's rate has r²SCAN's prefactor, in which any other mode within 15 cm⁻¹ of zero counts as 15. The modes are the whole cell's, at the lower cutoff. Structures and charges are r²SCAN's. A metal counts as bonded to O and to H within 2.65 and 2.45 Å for In, 2.75 and 2.45 Å for Hf and 2.5 and 2.25 Å for Zn. A bond to O is broken or made if it passes that by 0.15 Å on both sides. Coordinates are in Å from the O, the vacant site, the H or the middle of two H.", "film's_making": "The film is modelled by 6 cubic and periodic cells of 145 atoms, with no surface and no hydrogen of their own. They're fully oxidised (In at +3, Hf at +4, Zn at +2), so no cation dopes them, and they have no carriers. A learned potential cooled each from a melt, at 30 K/ps from 1,900 to 700 K, at no pressure. Its cations began mixed at random, and cells so small can't show whether they would separate. 1 more of this film's cells was dropped for beginning to crystallise. r²SCAN relaxed the cells to zero pressure, though a cube keeps a shear stress, mostly of 1 to 2 GPa, and aged them: it put a vacancy (neutral, and +2) or a proton at each O, or a hydride beside each metal atom, relaxed, undid that and relaxed again, and kept forms that were over 0.04 eV lower with no O–O or metal–metal bond. A wider search can still find lower ones. A sputtered or ALD film isn't made so, and its structure may differ.", "known_errors": "A random sample of defects was repeated, across some tens of amorphous oxides of In or Sn with various other cations. At the same structures, 55 r²SCAN barriers differed in VASP by 0.04 eV (root mean square; 5% of their mean). Against the RPA at the same structures, 227 barriers differed by 14% of their mean in r²SCAN, 8% in HSE06, 7% in DD-PBE0 and 18% in HISS (root mean squares). On average r²SCAN's were 7% lower, and HISS's 7% higher. The following tests are of the same methods in amorphous In–Ga–Zn oxides, and not in this film. At 34 sites r²SCAN's search was repeated with twice the effort and another seed. Of their 50 lowest barriers, 37 stayed within 0.05 eV. The rest moved by a median of 24%, and three several-fold, mostly as the defect began in another form. At the full cutoff and with opposite finite differences, 12 hops' r²SCAN prefactors moved by 0.08 of a decade (root mean square; 20%), but the harmonic approximation itself wasn't tested. Converged again in cells eight times as large, in r²SCAN at the lower cutoff, 61 barriers moved by 0.10 eV (root mean square; 12% of their mean), and most where the defect rearranges the film widely. Nine more had saddles whose filled level lay over r²SCAN's conduction edge or within 0.3 eV of it, and at least four of those ionised. Even with their electrons kept at the defect, the nine fell by 25% on average (17% in HSE06 at those structures), and two by over 75%. ", "lab_check": "Nothing that this method gives for defects in this film has been checked against measurements. Against six measured amorphous oxides with Sn or Mg, HSE06's gaps were on average 31% too narrow, and HISS's and DD-PBE0's 12 and 15% off (root mean squares). What follows is of the same method in oxides of In, Ga and Zn alone. We found no measured barrier or rate that is known to be this defect's, so these values are unchecked. Models of films' anneals and transistors' drift that were built on like calculations have missed their tests against measurements.", "cell": {"atoms": "In30 Hf10 Zn20 O85", "side_Å": 12.27, "film's_density_g/cm³": 7.16}, "site": "cell 4, site 89 (InHfZn2), an O that was chosen at random, apart from its cell's others", "charges": [{"charge": "+2", "start": {"vacant_O_site_in_the_perfect_film,_which_isn't_the_chosen_one": {"its_metals_(and_how_many_O_each_has)": "In at 2.09 Å (6 O), Hf at 2.18 Å (7 O), In at 2.21 Å (5 O), Hf at 2.55 Å (7 O)", "Bader_charge_e": -1.3, "electron's_potential_energy_over_the_mean_at_O_eV": 0.58}}, "search": "21 relaxations at neighbouring places, 34 NEBs and 29 saddles", "hops": [{"hop": "the vacancy moves", "saddles_on_the_way": 3, "at_the_highest": "a rearrangement on the way", "film's_change": {"furthest_move": "O by 1.59 Å", "move_over_0.5_Å": "7 O and 2 Zn", "bonds_broken": "2 In–O and 3 Zn–O", "bonds_made": "3 In–O, 1 Hf–O and 3 Zn–O"}, "saddle": {"its_unstable_mode_moves_most": "O", "moving_O's_metals": "Zn at 1.90 Å (4 O), In at 2.12 Å (5 O), In at 2.16 Å (6 O)", "atoms_within_3.5_Å_of_the_moving_O_xyz": "O 0.00 0.00 0.00; Zn 1.50 -1.14 -0.20; In -1.14 -1.69 0.57; In 0.30 2.07 -0.53; O 2.26 1.58 0.24; O 0.41 -2.86 -0.29; O 1.57 -1.61 1.86; O -2.51 1.10 1.09; In 1.74 0.59 2.33; O -2.74 -1.13 -0.58; O 0.38 1.88 -2.62; Zn -1.96 0.14 2.67; O -0.11 0.09 3.36; O -0.46 3.13 1.17", "imaginary_wavenumber_cm⁻¹": 54}, "end": {"metals_about_the_emptied_site": "In3Hf"}, "end_over_the_start_eV": {"r²SCAN": 0.08, "HSE06": 0.08, "DD-PBE0": 0.08, "HISS": 0.14, "HSE06, relaxed": 0.06}, "barrier_eV": {"r²SCAN": 0.28, "HSE06": 0.26, "DD-PBE0": 0.26, "HISS": 0.24, "HSE06, relaxed": 0.25}, "barrier's_range_across_methods": {"eV": 0.04, "percent_of_their_mean": 16}, "zero-point_change_eV": 0.02, "rates": {"100 °C": {"prefactor_THz": 0.18, "log10_of_the_rate_per_second": {"r²SCAN": 7.5, "HSE06": 7.8, "DD-PBE0": 7.8, "HISS": 8.0, "HSE06, relaxed": 7.8}, "range_in_decades": 0.6}, "250 °C": {"prefactor_THz": 0.19, "log10_of_the_rate_per_second": {"r²SCAN": 8.6, "HSE06": 8.8, "DD-PBE0": 8.8, "HISS": 9.0, "HSE06, relaxed": 8.8}, "range_in_decades": 0.4}, "400 °C": {"prefactor_THz": 0.2, "log10_of_the_rate_per_second": {"r²SCAN": 9.2, "HSE06": 9.4, "DD-PBE0": 9.4, "HISS": 9.5, "HSE06, relaxed": 9.4}, "range_in_decades": 0.3}}}, {"hop": "the vacancy moves", "saddles_on_the_way": 1, "film's_change": {"furthest_move": "O by 1.76 Å", "move_over_0.5_Å": "2 O and 1 Zn", "bonds_broken": "2 In–O and 2 Zn–O", "bonds_made": "3 In–O and 1 Zn–O"}, "saddle": {"its_unstable_mode_moves_most": "O", "moving_O's_metals": "Hf at 2.04 Å (6 O), Hf at 2.04 Å (6 O)", "atoms_within_3.5_Å_of_the_moving_O_xyz": "O 0.00 0.00 0.00; Hf -0.45 1.99 0.10; Hf -1.80 -0.85 -0.47; O -2.30 1.13 -0.15; O -0.39 -2.39 -1.07; O 1.71 1.97 0.47; In 2.50 0.52 -0.79; Zn 0.24 -1.41 2.39; O 2.57 -1.33 0.23; O -0.49 2.21 2.17; O -0.13 2.65 -1.84; O -2.13 -2.23 1.03; In 1.10 -3.07 0.12; O -2.00 -0.84 -2.47; O -1.21 -0.60 3.19", "imaginary_wavenumber_cm⁻¹": 101}, "end": {"metals_about_the_emptied_site": "Hf2Zn"}, "end_over_the_start_eV": {"r²SCAN": 0.09, "HSE06": 0.14, "DD-PBE0": 0.14, "HISS": 0.12, "HSE06, relaxed": 0.14}, "barrier_eV": {"r²SCAN": 0.37, "HSE06": 0.34, "DD-PBE0": 0.34, "HISS": 0.31, "HSE06, relaxed": 0.33}, "barrier's_range_across_methods": {"eV": 0.06, "percent_of_their_mean": 18}, "zero-point_change_eV": 0.01, "rates": {"100 °C": {"prefactor_THz": 4.0, "log10_of_the_rate_per_second": {"r²SCAN": 7.6, "HSE06": 8.0, "DD-PBE0": 8.0, "HISS": 8.4, "HSE06, relaxed": 8.2}, "range_in_decades": 0.8}, "250 °C": {"prefactor_THz": 4.5, "log10_of_the_rate_per_second": {"r²SCAN": 9.1, "HSE06": 9.4, "DD-PBE0": 9.4, "HISS": 9.7, "HSE06, relaxed": 9.5}, "range_in_decades": 0.6}, "400 °C": {"prefactor_THz": 4.7, "log10_of_the_rate_per_second": {"r²SCAN": 9.9, "HSE06": 10.1, "DD-PBE0": 10.1, "HISS": 10.4, "HSE06, relaxed": 10.2}, "range_in_decades": 0.5}}}, {"hop": "the vacancy moves", "saddles_on_the_way": 1, "film's_change": {"furthest_move": "O by 1.72 Å", "move_over_0.5_Å": "2 O", "bonds_broken": "1 In–O and 1 Zn–O", "bonds_made": "2 In–O and 1 Zn–O"}, "saddle": {"its_unstable_mode_moves_most": "O", "moving_O's_metals": "Hf at 2.00 Å (6 O), In at 2.21 Å (6 O), Zn at 2.45 Å (5 O), In at 2.45 Å (6 O)", "atoms_within_3.5_Å_of_the_moving_O_xyz": "O 0.00 0.00 0.00; Hf -0.35 -0.40 1.93; In 1.17 -1.70 -0.79; Zn -2.03 -1.18 -0.68; In 1.57 1.57 -1.05; O 1.07 -1.98 1.30; O -0.64 -1.90 -1.90; O -0.81 1.58 2.22; O 1.76 -0.16 -2.25; O -0.13 2.49 -1.82; O -2.43 -1.03 1.72; O 1.30 0.31 2.92; O 1.33 2.96 0.56", "imaginary_wavenumber_cm⁻¹": 127}, "end": {"metals_about_the_emptied_site": "InHfZn"}, "end_over_the_start_eV": {"r²SCAN": 0.19, "HSE06": 0.24, "DD-PBE0": 0.24, "HISS": 0.32, "HSE06, relaxed": 0.23}, "barrier_eV": {"r²SCAN": 0.42, "HSE06": 0.48, "DD-PBE0": 0.49, "HISS": 0.65, "HSE06, relaxed": 0.47}, "barrier's_range_across_methods": {"eV": 0.24, "percent_of_their_mean": 47}, "zero-point_change_eV": -0.07, "rates": {"100 °C": {"prefactor_THz": 280.0, "log10_of_the_rate_per_second": {"r²SCAN": 8.8, "HSE06": 7.9, "DD-PBE0": 7.9, "HISS": 5.6, "HSE06, relaxed": 8.0}, "range_in_decades": 3.2}, "250 °C": {"prefactor_THz": 220.0, "log10_of_the_rate_per_second": {"r²SCAN": 10.3, "HSE06": 9.7, "DD-PBE0": 9.6, "HISS": 8.0, "HSE06, relaxed": 9.8}, "range_in_decades": 2.3}, "400 °C": {"prefactor_THz": 190.0, "log10_of_the_rate_per_second": {"r²SCAN": 11.2, "HSE06": 10.7, "DD-PBE0": 10.6, "HISS": 9.4, "HSE06, relaxed": 10.7}, "range_in_decades": 1.8}}}, {"hop": "the vacancy moves", "saddles_on_the_way": 2, "film's_change": {"furthest_move": "O by 2.58 Å", "move_over_0.5_Å": "4 O", "bonds_broken": "2 In–O, 1 Hf–O and 1 Zn–O", "bonds_made": "4 In–O and 1 Hf–O"}, "saddle": {"its_unstable_mode_moves_most": "O", "moving_O's_metals": "Zn at 1.78 Å (3 O), Hf at 1.97 Å (6 O)", "atoms_within_3.5_Å_of_the_moving_O_xyz": "O 0.00 0.00 0.00; Zn -0.77 1.15 1.12; Hf -0.08 -1.39 -1.39; O 2.05 -1.42 -0.82; Zn 1.97 -1.33 1.16; O 0.04 0.07 -2.92; In 0.61 2.00 -2.06; O -2.64 1.17 0.57; O 2.67 0.52 1.37; Zn 3.01 0.29 -0.71; O -0.27 -3.19 -0.39; O -2.04 -1.96 -1.76; O -0.38 2.60 2.15; O 0.96 -1.87 2.72; O 2.52 2.01 -1.32", "imaginary_wavenumber_cm⁻¹": 162}, "end": {"metals_about_the_emptied_site": "InHfZn2"}, "end_over_the_start_eV": {"r²SCAN": 1.26, "HSE06": 1.39, "DD-PBE0": 1.39, "HISS": 1.48, "HSE06, relaxed": 1.39}, "barrier_eV": {"r²SCAN": 1.73, "HSE06": 1.82, "DD-PBE0": 1.82, "HISS": 1.88, "HSE06, relaxed": 1.81}, "barrier's_range_across_methods": {"eV": 0.14, "percent_of_their_mean": 8}, "zero-point_change_eV": 0.02, "rates": {"100 °C": {"prefactor_THz": 5.1, "log10_of_the_rate_per_second": {"r²SCAN": -10.7, "HSE06": -11.8, "DD-PBE0": -11.9, "HISS": -12.6, "HSE06, relaxed": -11.8}, "range_in_decades": 1.9}, "250 °C": {"prefactor_THz": 6.0, "log10_of_the_rate_per_second": {"r²SCAN": -3.9, "HSE06": -4.7, "DD-PBE0": -4.8, "HISS": -5.3, "HSE06, relaxed": -4.7}, "range_in_decades": 1.4}, "400 °C": {"prefactor_THz": 6.5, "log10_of_the_rate_per_second": {"r²SCAN": -0.2, "HSE06": -0.8, "DD-PBE0": -0.8, "HISS": -1.2, "HSE06, relaxed": -0.8}, "range_in_decades": 1.1}}}]}, {"charge": "0", "start": {"vacant_O_site_in_the_perfect_film": {"its_metals_(and_how_many_O_each_has)": "Zn at 1.97 Å (4 O), Zn at 2.04 Å (5 O), In at 2.13 Å (5 O), Hf at 2.16 Å (7 O)", "Bader_charge_e": -1.32, "electron's_potential_energy_over_the_mean_at_O_eV": -0.13}, "trapped_electrons": {"of_the_highest_filled_level": "In with 4 O has 16% (and gains 0.64 e), Zn with 4 O has 16% (and gains 0.46 e), Zn with 4 O has 5% (and gains 0.12 e)", "closest_of_those_metals": "Zn–Zn at 2.74 Å, against 2.82 in the perfect film"}}, "search": "15 relaxations at neighbouring places, 18 NEBs and 17 saddles", "ionising": "It can give electrons to the conduction band. In r²SCAN the lowest such way found has its top 0.52 eV over the start. That is only an upper bound, and has no rate, since the band lies well over its true edge at this k-point. That way is lower than any hop that was found at this charge, so in r²SCAN it would probably ionise first.", "hops": [{"hop": "the vacancy moves", "saddles_on_the_way": 1, "at_the_highest": "a rearrangement on the way", "film's_change": {"furthest_move": "O by 3.19 Å", "move_over_0.5_Å": "1 O and 1 In", "bonds_broken": "2 In–O and 3 Zn–O", "bonds_made": "1 In–O, 1 Hf–O and 3 Zn–O"}, "saddle": {"its_unstable_mode_moves_most": "Zn", "moving_O's_metals": "Zn at 1.81 Å (3 O), Hf at 2.16 Å (7 O), In at 2.17 Å (6 O)", "atoms_within_3.5_Å_of_the_moving_O_xyz": "O 0.00 0.00 0.00; Zn 1.79 -0.16 -0.17; Hf -1.65 -1.37 -0.24; In -0.92 1.60 -1.13; O -2.49 0.61 0.05; O -1.45 -0.26 -2.21; Zn 0.35 -1.39 2.32; O -1.64 -1.11 1.94; O 1.26 0.30 2.53; Zn -2.20 0.73 2.03; O 2.58 -0.22 -2.02; In 1.20 -2.91 -1.17; O 0.50 2.10 -2.60; O -0.97 -2.79 -1.68", "imaginary_wavenumber_cm⁻¹": 118}, "end": {"trapped_electrons": {"of_the_highest_filled_level": "In with 4 O has 21% (and gains 0.72 e), Zn with 3 O has 17% (and gains 0.38 e), Zn with 4 O has 6% (and gains 0.12 e)", "closest_of_those_metals": "In–Zn at 2.60 Å, against 3.32 in the perfect film"}, "metals_about_the_emptied_site": "InZn3"}, "end_over_the_start_eV": {"r²SCAN": -0.91, "HSE06": -0.89, "DD-PBE0": -0.9, "HISS": -0.93, "HSE06, relaxed": -0.9}, "barrier_eV": {"r²SCAN": 1.23, "HSE06, relaxed": 1.46}, "barrier's_range_across_methods": {"eV": 0.24, "percent_of_their_mean": 18}, "zero-point_change_eV": -0.05, "notes": ["At the saddle, in HSE06, DD-PBE0 and HISS, the electrons lie in the conduction band, so there is no value.", "At the saddle, in r²SCAN and relaxed HSE06, the highest filled level lies over the conduction edge or within 0.3 eV of it, so in a larger cell the band may take its electrons.", "At the saddle, in HSE06, DD-PBE0 and HISS, two electrons are unpaired, though the structure was found without spin.", "At the saddle, the program warns of gap_may_close in HSE06, DD-PBE0, HISS and relaxed HSE06."]}], "notes": ["The search went on past any minimum in which its electrons stayed on the same two metals, or in the same lone pair of a Sn, Sb or Ge, and counted that as its own site."]}], "note_on_the_runs": "A run of rough relaxations has up to four, with the time of all and the steps of the longest.", "run_times": ["rough r²SCAN relaxations of a search, in our DFT code, 11 runs (144 atoms): 344 to 1,538 s each on 4 vCPUs (AMD EPYC, Intel Xeon).", "rough r²SCAN bands, with their saddles and descents, in our DFT code, 52 runs (144 atoms): 208 to 4,015 s each on 4 vCPUs (AMD EPYC, Intel Xeon).", "r²SCAN saddle search and single point, in our DFT code, 6 runs (144 atoms): 238 to 978 s each on 8 vCPUs (AMD EPYC, Intel Xeon).", "single points in HSE06, DD-PBE0, HISS, with the search for lower states, in our DFT code, 10 runs (144 atoms): 43 to 249 s each on one H100.", "HSE06 saddle search and single point, in our DFT code, 5 runs (144 atoms): 29 to 43 s each on one H100.", "r²SCAN relaxation and single point, in our DFT code, 5 runs (144 atoms): 298 to 820 s each on 8 vCPUs (Intel Xeon).", "HSE06 relaxation and single point, in our DFT code, 5 runs (144 atoms): 23 to 33 s each on one H100.", "the whole cell's rough r²SCAN force constants, by finite differences, in our DFT code, 8 runs (144 atoms): 146 to 170 s each on one H100.", "single points in r²SCAN, HSE06, DD-PBE0, HISS, with the search for lower states, in our DFT code, 2 runs (144 atoms): 43 to 47 s each on one H100."]}